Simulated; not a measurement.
{"material": "I4/mmm BaO₂(001) on P6₃/m Si₃N₄(10-10)", "family": "junctions of semiconductors and insulators", "design": {"substrate": "Si3N4", "film": "BaO2", "fit": 1}, "method": "One abrupt interface between two stoichiometric slabs in vacuum, at 0 K, with the film strained to the substrate. Indices are on the axes of each space group's standard setting. Each crystal was relaxed beforehand in r²SCAN+rVV10 in VASP. The learned potential PET-MAD ranked its faces and endings, and with D3 chose the arrangement, and but for magnetic metals and some other magnets set the film's thinning and inner displacements and each slab's far face, which DFT holds as they are. r²SCAN+rVV10 in our DFT code (PAW, 480 eV, dipole correction) relaxed up to 6 Å on each side of the interface, and the same atoms of each slab alone, for up to three pairs of endings. The values are those of the pair with the highest work of separation less the cost of its two cuts, which is the potential's less what the bare slabs gain in DFT. Band edges are those of the unstrained bulk crystals in HSE06, plus any spin–orbit shift from r²SCAN in VASP, lined up by the atoms' potentials in each slab's middle, and followed to the interface along any field there.", "check_against_measurements": {"summary": "The valence offsets were compared with published measurements on 103 pairs, whatever face was measured, and the conduction offsets on 40, many of them derived from measured gaps. They were 0.91 and 0.93 eV off (root mean square). Half of the valence offsets were within 0.38 eV, but 19 missed by over 1 eV, and the worst by 3.9 eV. Sorted afterwards, those with a face that is said to be made neutral by a partly filled plane, or with a warning of a field, did no better than predicting no change, and those with a gap of over 6 eV were about 1.2 eV off. The work and the dipole are unchecked. About a fifth of the library was added after this comparison: most of its magnets, ordered alloys and semimetals, every crystal of over 24 atoms, and those with Pr, Nd or a noble gas.", "properties": {"valence offset": {"bar": "missed, with a mean error in a change of 0.92 eV, against a bar of 0.35 and 1.76 for predicting no change", "least_change_taken_as_resolved": "0.95 eV"}, "conduction offset": {"bar": "missed, with a mean error in a change of 0.70 eV, against a bar of 0.35 and 1.42 for predicting no change", "least_change_taken_as_resolved": "0.95 eV"}}}, "known_limit": "Our DFT code often warns that a k-mesh, which is shifted off Γ, lacks the crystal's symmetry. For 107 bulk crystals with that warning, the HSE06 gaps were within 0.1 eV of VASP's. Its effect on the slabs is untested.", "warnings": ["Nothing tests how far the two crystals would react in time, or whether this interface could be grown. Other faces, endings or oxygen contents can give very different values."], "caution": "Some of these results are doubtful; see the notes after them.", "substrate": {"formula": "Si3N4", "space_group": "P6_3/m", "lattice_lengths_A": [7.597, 7.597, 2.903], "face": "(10-10)", "cells_in_the_ending": 1, "outer_planes_before_relaxing": "Si, N₃ at 0.6 Å, Si at 1.1 Å, Si at 1.5 Å", "on_the_relaxed_bare_face": "each element's outermost atom lies at a depth of 0.0 Å for N and 0.4 Å for Si", "hse06_gap_eV": 5.79, "r2scan_rvv10_gap_without_spin_orbit_coupling_eV": 4.97, "spin_orbit_coupling_included": false, "bare_ionisation_energy_eV": 7.93, "bare_electron_affinity_eV": 2.14}, "film": {"formula": "BaO2", "space_group": "I4/mmm", "lattice_lengths_A": [3.79, 3.79, 6.813], "face": "(001)", "cells_in_the_ending": 1, "outer_planes_before_relaxing": "O, Ba at 0.7 Å, O at 1.5 Å", "on_the_relaxed_bare_face": "each element's outermost atom lies at a depth of 0.0 Å for O and 0.8 Å for Ba", "note": "The lattice lengths are the unstrained crystal's, and the bare levels the strained film's.", "hse06_gap_eV": 3.86, "r2scan_rvv10_gap_without_spin_orbit_coupling_eV": 2.68, "spin_orbit_coupling_included": true, "bare_ionisation_energy_eV": 5.58, "bare_electron_affinity_eV": 1.72}, "fit": "6 cells of BaO₂(001) on 4 of Si₃N₄(10-10), with [100] along [1-210], in 88.2 Å² and 276 atoms; the film is strained by +2.1% and +0.2% in the plane and −0.2% along its normal", "values": {"valence_offset_eV": 0.04, "conduction_offset_eV": -1.9, "work_of_separation_J_per_m2": 1.89, "shortest_distance_across_A": 1.57, "interface_dipole_eV": -2.31, "alignment": "between types I and II, as the two valence edges are nearly level"}, "standard_errors": {"valence_offset_eV": 0.1, "conduction_offset_eV": 0.1, "interface_dipole_eV": 0.1}, "definitions": {"valence_offset_eV": "The film's valence edge less the substrate's.", "conduction_offset_eV": "The film's conduction edge less the substrate's.", "work_of_separation_J_per_m2": "The energy to part the interface into two relaxed slabs, with the film still strained.", "shortest_distance_across_A": "The shortest distance between an atom of the substrate and one of the film.", "interface_dipole_eV": "How far joining raises the film's levels against the substrate's, from where a common vacuum level puts them.", "standard_errors": "Rough allowances for tied endings, a field in a slab, charge in r²SCAN's bands or a semimetal's gap on the k-mesh. They aren't statistical, and leave out the method's own error."}, "search": ["the learned potential PET-MAD, with D3's dispersion, relaxed 32 placings, and has a work of separation of 2.05 J/m² for this one", "Si₃N₄ ends, before relaxing and in one cell of its face, in Si, N₃ at 0.6 Å, Si at 1.1 Å, Si at 1.5 Å", "BaO₂ ends, before relaxing and in one cell of its face, in O, Ba at 0.7 Å, O at 1.5 Å"], "other_endings": [], "bonding": "shortest distance across 1.57 Å (O–Si, the film's atom first); contacts within 1.17 times their covalent radii and 0.7 Å of both atoms' shortest: O–Si 3.4 per nm² at 1.57–1.69 Å", "structure": {"cell_A": [[0.0, 7.597, 0.0], [-11.611, 0.0, 0.0], [0.0, 0.0, 53.76]], "symbols": "Si N N N Si Si N N Si Si N N N Si Si N N N Si Si N N Si Si N N N Si Si N N N Si Si N N Si Si N N N Si Si N N N Si Si N N Si Si N N N Si Si N N N Si Si N N Si Si N N N Si Si N N N Si Si N N Si Si N N N Si Si N N N Si Si N N Si Si N N N Si Si N N N Si Si N N Si Si N N N Si Si N N N Si Si N N Si Si N N N Si Si N N N Si Si N N Si Si N N N Si Si N N N Si Si N N Si Si N N N Si Si N N N Si Si N N Si Si N N N Si O Ba O O Ba O O Ba O O Ba O O Ba O O Ba O O Ba O O Ba O O Ba O O Ba O O Ba O O Ba O O Ba O O Ba O O Ba O O Ba O O Ba O O Ba O O Ba O O Ba O O Ba O O Ba O O Ba O O Ba O O Ba O O Ba O O Ba O O Ba O O Ba O O Ba O O Ba O O Ba O O Ba O O Ba O O Ba O O Ba O", "substrate_atoms": 168, "positions_from_the_learned_potential_A": [[-7.98, 7.37, 7.6], [-6.53, 3.79, 7.42], [-6.53, 6.57, 7.54], [-7.98, 1.39, 7.72], [-6.53, 2.33, 8.13], [-6.53, 5.01, 8.49], [-7.98, 5.27, 9.45], [-6.53, 2.35, 9.88], [-7.98, 2.41, 10.83], [-7.98, 5.4, 11.19], [-6.53, 6.23, 11.63], [-7.98, 1.01, 11.84], [-7.98, 3.8, 11.85], [-6.53, 0.22, 12.34], [-7.98, 3.58, 13.57], [-6.53, 7.6, 14.05], [-6.53, 2.78, 14.07], [-7.98, 5.17, 14.27], [-6.53, 6.0, 14.72], [-6.53, 1.38, 15.1], [-7.98, 1.41, 16.04], [-6.53, 6.19, 16.45], [-7.98, 6.22, 17.39], [-7.98, 1.59, 17.77], [-6.53, 2.43, 18.22], [-7.98, 4.82, 18.42], [-7.98, 0.0, 18.44], [-6.53, 4.01, 18.92], [-7.98, 7.38, 20.15], [-6.54, 3.82, 20.63], [-6.54, 6.58, 20.66], [-7.98, 1.38, 20.83], [-6.52, 2.22, 21.28], [-6.54, 5.19, 21.7], [-7.97, 5.21, 22.69], [-6.48, 2.38, 23.0], [-7.95, 2.4, 23.96], [-7.91, 5.09, 24.49], [-6.47, 6.01, 24.96], [-7.98, 0.77, 24.68], [-7.81, 3.57, 25.11], [-6.53, 0.09, 25.38], [-5.08, 7.37, 7.6], [-3.63, 3.79, 7.42], [-3.63, 6.57, 7.54], [-5.08, 1.39, 7.72], [-3.63, 2.33, 8.13], [-3.63, 5.01, 8.49], [-5.08, 5.27, 9.45], [-3.63, 2.35, 9.88], [-5.08, 2.41, 10.83], [-5.08, 5.4, 11.19], [-3.63, 6.23, 11.63], [-5.08, 1.01, 11.84], [-5.08, 3.8, 11.85], [-3.63, 0.22, 12.34], [-5.08, 3.58, 13.57], [-3.63, 7.6, 14.05], [-3.63, 2.78, 14.07], [-5.08, 5.17, 14.27], [-3.63, 6.0, 14.72], [-3.63, 1.38, 15.1], [-5.08, 1.41, 16.04], [-3.63, 6.19, 16.45], [-5.08, 6.22, 17.39], [-5.08, 1.59, 17.77], [-3.63, 2.43, 18.22], [-5.08, 4.82, 18.42], [-5.08, 0.0, 18.44], [-3.63, 4.01, 18.92], [-5.08, 7.38, 20.15], [-3.63, 3.8, 20.63], [-3.63, 6.58, 20.65], [-5.1, 1.39, 20.75], [-3.63, 2.17, 21.22], [-3.63, 5.18, 21.67], [-5.08, 5.23, 22.62], [-3.64, 2.11, 22.9], [-5.02, 2.32, 23.91], [-4.99, 5.3, 24.37], [-3.63, 6.21, 24.81], [-5.11, 0.94, 24.94], [-4.41, 3.7, 24.85], [-3.6, 0.19, 25.48], [-2.18, 7.37, 7.6], [-0.72, 3.79, 7.42], [-0.73, 6.57, 7.54], [-2.18, 1.39, 7.72], [-0.73, 2.33, 8.13], [-0.73, 5.01, 8.49], [-2.18, 5.27, 9.45], [-0.73, 2.35, 9.88], [-2.18, 2.41, 10.83], [-2.18, 5.4, 11.19], [-0.73, 6.23, 11.63], [-2.18, 1.01, 11.84], [-2.18, 3.8, 11.85], [-0.73, 0.22, 12.34], [-2.18, 3.58, 13.57], [-0.73, 7.6, 14.05], [-0.73, 2.78, 14.07], [-2.18, 5.17, 14.27], [-0.73, 6.0, 14.72], [-0.73, 1.38, 15.1], [-2.18, 1.41, 16.04], [-0.73, 6.19, 16.45], [-2.18, 6.22, 17.39], [-2.18, 1.59, 17.77], [-0.73, 2.43, 18.22], [-2.18, 4.82, 18.42], [-2.18, 0.0, 18.44], [-0.73, 4.01, 18.92], [-2.18, 7.38, 20.15], [-0.72, 3.82, 20.62], [-0.72, 6.58, 20.66], [-2.16, 1.39, 20.75], [-0.74, 2.22, 21.27], [-0.71, 5.18, 21.7], [-2.17, 5.23, 22.61], [-0.78, 2.41, 22.97], [-2.24, 2.31, 23.89], [-2.26, 5.3, 24.36], [-0.78, 5.99, 24.92], [-2.13, 0.92, 24.89], [-2.84, 3.7, 24.82], [-0.69, 0.08, 25.39], [-10.89, 7.37, 7.6], [-9.43, 3.79, 7.42], [-9.44, 6.57, 7.54], [-10.89, 1.39, 7.72], [-9.43, 2.33, 8.13], [-9.43, 5.01, 8.49], [-10.88, 5.27, 9.45], [-9.43, 2.35, 9.88], [-10.88, 2.41, 10.83], [-10.89, 5.4, 11.19], [-9.44, 6.23, 11.63], [-10.89, 1.01, 11.84], [-10.89, 3.8, 11.85], [-9.43, 0.22, 12.34], [-10.89, 3.58, 13.57], [-9.43, 7.6, 14.05], [-9.43, 2.78, 14.07], [-10.89, 5.17, 14.27], [-9.43, 6.0, 14.72], [-9.43, 1.38, 15.1], [-10.89, 1.41, 16.04], [-9.43, 6.19, 16.45], [-10.89, 6.22, 17.39], [-10.89, 1.59, 17.77], [-9.43, 2.43, 18.22], [-10.89, 4.82, 18.42], [-10.89, 0.0, 18.44], [-9.43, 4.01, 18.92], [-10.89, 7.38, 20.15], [-9.43, 3.82, 20.63], [-9.43, 6.58, 20.69], [-10.89, 1.38, 20.83], [-9.43, 2.21, 21.29], [-9.43, 5.17, 21.74], [-10.89, 5.2, 22.68], [-9.42, 2.38, 23.0], [-10.92, 2.39, 23.93], [-10.96, 5.07, 24.48], [-9.43, 5.95, 24.93], [-10.9, 0.74, 24.55], [-11.05, 3.54, 25.08], [-9.45, 7.59, 24.69], [-4.14, 2.34, 46.34], [-6.08, 0.43, 45.58], [-8.01, 6.14, 44.84], [-6.08, 0.45, 42.96], [-8.02, 6.14, 42.22], [-6.07, 0.45, 41.48], [-4.14, 2.35, 39.57], [-6.07, 0.45, 38.83], [-8.01, 6.14, 38.08], [-6.07, 0.45, 36.17], [-8.01, 6.14, 35.43], [-6.07, 0.45, 34.68], [-4.14, 2.35, 32.78], [-6.09, 0.45, 32.15], [-7.94, 6.18, 31.31], [-6.22, 0.36, 28.21], [-8.22, 6.15, 28.69], [-7.03, 0.35, 26.98], [-0.27, 2.34, 46.34], [-2.21, 0.43, 45.58], [-4.14, 6.14, 44.84], [-2.21, 0.45, 42.96], [-4.14, 6.14, 42.22], [-2.2, 0.45, 41.48], [-0.27, 2.35, 39.57], [-2.2, 0.45, 38.83], [-4.14, 6.14, 38.08], [-2.2, 0.45, 36.17], [-4.14, 6.14, 35.43], [-2.2, 0.45, 34.68], [-0.27, 2.35, 32.78], [-2.19, 0.45, 31.89], [-4.24, 6.15, 31.31], [-2.18, 0.48, 29.49], [-4.09, 5.96, 28.69], [-3.63, 0.17, 27.05], [-8.01, 2.34, 46.34], [-9.95, 0.43, 45.58], [-0.27, 6.14, 44.84], [-9.95, 0.45, 42.96], [-0.27, 6.14, 42.22], [-9.94, 0.45, 41.48], [-8.01, 2.35, 39.57], [-9.94, 0.45, 38.83], [-0.27, 6.14, 38.08], [-9.94, 0.45, 36.17], [-0.27, 6.14, 35.43], [-9.94, 0.45, 34.68], [-8.01, 2.35, 32.78], [-9.93, 0.48, 31.79], [-0.25, 6.09, 31.32], [-9.76, 0.51, 29.21], [-0.39, 6.14, 28.74], [-0.36, 0.25, 26.92], [-4.14, 6.14, 46.34], [-6.08, 4.23, 45.58], [-8.01, 2.34, 44.84], [-6.08, 4.25, 42.96], [-8.02, 2.34, 42.22], [-6.07, 4.24, 41.48], [-4.14, 6.14, 39.57], [-6.07, 4.25, 38.83], [-8.01, 2.35, 38.08], [-6.07, 4.24, 36.17], [-8.01, 2.35, 35.43], [-6.07, 4.24, 34.68], [-4.14, 6.14, 32.78], [-6.09, 4.21, 31.97], [-7.93, 2.31, 31.3], [-6.17, 4.19, 29.42], [-8.1, 2.5, 28.31], [-6.03, 4.25, 27.97], [-0.27, 6.14, 46.34], [-2.21, 4.23, 45.58], [-4.14, 2.34, 44.84], [-2.21, 4.25, 42.96], [-4.14, 2.34, 42.22], [-2.2, 4.24, 41.48], [-0.27, 6.14, 39.57], [-2.2, 4.25, 38.83], [-4.14, 2.35, 38.08], [-2.2, 4.24, 36.17], [-4.14, 2.35, 35.43], [-2.2, 4.24, 34.68], [-0.27, 6.14, 32.78], [-2.19, 4.21, 32.02], [-4.24, 2.31, 31.31], [-2.21, 4.16, 29.47], [-3.95, 2.21, 28.57], [-2.21, 4.18, 28.0], [-8.01, 6.14, 46.34], [-9.95, 4.23, 45.58], [-0.27, 2.34, 44.84], [-9.95, 4.25, 42.96], [-0.27, 2.34, 42.22], [-9.94, 4.24, 41.48], [-8.01, 6.14, 39.57], [-9.94, 4.25, 38.83], [-0.27, 2.35, 38.08], [-9.94, 4.24, 36.17], [-0.27, 2.35, 35.43], [-9.94, 4.24, 34.68], [-8.01, 6.14, 32.78], [-9.94, 4.22, 32.02], [-0.24, 2.41, 31.31], [-9.95, 4.23, 29.46], [-0.22, 2.23, 28.56], [-10.04, 4.31, 28.0]], "relaxed_positions_A": [[-7.98, 7.37, 7.6], [-6.53, 3.79, 7.42], [-6.53, 6.57, 7.54], [-7.98, 1.39, 7.72], [-6.53, 2.33, 8.13], [-6.53, 5.01, 8.49], [-7.98, 5.27, 9.45], [-6.53, 2.35, 9.88], [-7.98, 2.41, 10.83], [-7.98, 5.4, 11.19], [-6.53, 6.23, 11.63], [-7.98, 1.01, 11.84], [-7.98, 3.8, 11.85], [-6.53, 0.22, 12.34], [-7.98, 3.58, 13.57], [-6.53, 7.6, 14.05], [-6.53, 2.78, 14.07], [-7.98, 5.17, 14.27], [-6.53, 6.0, 14.72], [-6.53, 1.38, 15.1], [-7.98, 1.41, 16.04], [-6.53, 6.19, 16.45], [-7.98, 6.22, 17.39], [-7.98, 1.59, 17.77], [-6.53, 2.43, 18.22], [-7.98, 4.82, 18.42], [-7.98, 0.0, 18.44], [-6.53, 4.01, 18.92], [-7.98, 7.38, 20.15], [-6.53, 3.82, 20.63], [-6.53, 6.58, 20.66], [-7.98, 1.38, 20.84], [-6.52, 2.21, 21.28], [-6.55, 5.19, 21.7], [-7.97, 5.23, 22.7], [-6.48, 2.37, 23.01], [-7.95, 2.42, 23.99], [-7.91, 5.13, 24.49], [-6.46, 6.06, 24.98], [-7.98, 0.81, 24.75], [-7.77, 3.61, 25.12], [-6.54, 0.12, 25.46], [-5.08, 7.37, 7.6], [-3.63, 3.79, 7.42], [-3.63, 6.57, 7.54], [-5.08, 1.39, 7.72], [-3.63, 2.33, 8.13], [-3.63, 5.01, 8.49], [-5.08, 5.27, 9.45], [-3.63, 2.35, 9.88], [-5.08, 2.41, 10.83], [-5.08, 5.4, 11.19], [-3.63, 6.23, 11.63], [-5.08, 1.01, 11.84], [-5.08, 3.8, 11.85], [-3.63, 0.22, 12.34], [-5.08, 3.58, 13.57], [-3.63, 7.6, 14.05], [-3.63, 2.78, 14.07], [-5.08, 5.17, 14.27], [-3.63, 6.0, 14.72], [-3.63, 1.38, 15.1], [-5.08, 1.41, 16.04], [-3.63, 6.19, 16.45], [-5.08, 6.22, 17.39], [-5.08, 1.59, 17.77], [-3.63, 2.43, 18.22], [-5.08, 4.82, 18.42], [-5.08, 0.0, 18.44], [-3.63, 4.01, 18.92], [-5.08, 7.38, 20.15], [-3.63, 3.8, 20.63], [-3.63, 6.58, 20.65], [-5.1, 1.39, 20.75], [-3.63, 2.17, 21.22], [-3.63, 5.18, 21.67], [-5.09, 5.23, 22.63], [-3.64, 2.08, 22.92], [-5.02, 2.29, 23.91], [-5.0, 5.37, 24.36], [-3.63, 6.27, 24.8], [-5.11, 0.98, 25.03], [-4.36, 3.74, 24.78], [-3.6, 0.22, 25.55], [-2.18, 7.37, 7.6], [-0.72, 3.79, 7.42], [-0.73, 6.57, 7.54], [-2.18, 1.39, 7.72], [-0.73, 2.33, 8.13], [-0.73, 5.01, 8.49], [-2.18, 5.27, 9.45], [-0.73, 2.35, 9.88], [-2.18, 2.41, 10.83], [-2.18, 5.4, 11.19], [-0.73, 6.23, 11.63], [-2.18, 1.01, 11.84], [-2.18, 3.8, 11.85], [-0.73, 0.22, 12.34], [-2.18, 3.58, 13.57], [-0.73, 7.6, 14.05], [-0.73, 2.78, 14.07], [-2.18, 5.17, 14.27], [-0.73, 6.0, 14.72], [-0.73, 1.38, 15.1], [-2.18, 1.41, 16.04], [-0.73, 6.19, 16.45], [-2.18, 6.22, 17.39], [-2.18, 1.59, 17.77], [-0.73, 2.43, 18.22], [-2.18, 4.82, 18.42], [-2.18, 0.0, 18.44], [-0.73, 4.01, 18.92], [-2.18, 7.38, 20.15], [-0.72, 3.82, 20.63], [-0.72, 6.58, 20.66], [-2.16, 1.39, 20.75], [-0.73, 2.22, 21.27], [-0.7, 5.19, 21.7], [-2.18, 5.24, 22.62], [-0.78, 2.4, 22.98], [-2.23, 2.29, 23.9], [-2.25, 5.37, 24.35], [-0.78, 6.03, 24.93], [-2.13, 0.97, 24.97], [-2.9, 3.75, 24.76], [-0.68, 0.11, 25.45], [-10.89, 7.37, 7.6], [-9.43, 3.79, 7.42], [-9.44, 6.57, 7.54], [-10.89, 1.39, 7.72], [-9.43, 2.33, 8.13], [-9.43, 5.01, 8.49], [-10.88, 5.27, 9.45], [-9.43, 2.35, 9.88], [-10.88, 2.41, 10.83], [-10.89, 5.4, 11.19], [-9.44, 6.23, 11.63], [-10.89, 1.01, 11.84], [-10.89, 3.8, 11.85], [-9.43, 0.22, 12.34], [-10.89, 3.58, 13.57], [-9.43, 7.6, 14.05], [-9.43, 2.78, 14.07], [-10.89, 5.17, 14.27], [-9.43, 6.0, 14.72], [-9.43, 1.38, 15.1], [-10.89, 1.41, 16.04], [-9.43, 6.19, 16.45], [-10.89, 6.22, 17.39], [-10.89, 1.59, 17.77], [-9.43, 2.43, 18.22], [-10.89, 4.82, 18.42], [-10.89, 0.0, 18.44], [-9.43, 4.01, 18.92], [-10.89, 7.38, 20.15], [-9.43, 3.82, 20.64], [-9.43, 6.58, 20.68], [-10.88, 1.38, 20.84], [-9.43, 2.22, 21.3], [-9.43, 5.18, 21.73], [-10.88, 5.22, 22.68], [-9.41, 2.38, 23.02], [-10.92, 2.4, 23.95], [-10.96, 5.11, 24.48], [-9.43, 5.97, 24.94], [-10.9, 0.78, 24.6], [-11.08, 3.58, 25.09], [-9.44, 7.62, 24.75], [-4.18, 2.24, 46.36], [-6.12, 0.34, 45.6], [-8.05, 6.04, 44.86], [-6.11, 0.35, 42.98], [-8.05, 6.04, 42.24], [-6.11, 0.35, 41.5], [-4.17, 2.25, 39.59], [-6.11, 0.35, 38.85], [-8.04, 6.05, 38.1], [-6.11, 0.35, 36.19], [-8.05, 6.05, 35.45], [-6.11, 0.35, 34.7], [-4.17, 2.25, 32.8], [-6.13, 0.36, 32.18], [-7.97, 6.07, 31.32], [-6.24, 0.25, 28.32], [-8.26, 6.05, 28.71], [-7.03, 0.31, 27.06], [-0.31, 2.24, 46.36], [-2.25, 0.34, 45.6], [-4.18, 6.04, 44.86], [-2.24, 0.35, 42.98], [-4.18, 6.04, 42.24], [-2.24, 0.35, 41.5], [-0.3, 2.25, 39.59], [-2.24, 0.35, 38.85], [-4.17, 6.05, 38.1], [-2.24, 0.35, 36.19], [-4.17, 6.05, 35.45], [-2.24, 0.35, 34.7], [-0.3, 2.25, 32.8], [-2.23, 0.34, 31.98], [-4.28, 6.07, 31.33], [-2.2, 0.4, 29.52], [-4.13, 5.89, 28.74], [-3.62, 0.12, 27.11], [-8.05, 2.24, 46.36], [-9.99, 0.34, 45.6], [-0.31, 6.04, 44.86], [-9.98, 0.35, 42.98], [-0.31, 6.04, 42.24], [-9.98, 0.35, 41.5], [-8.05, 2.25, 39.59], [-9.98, 0.35, 38.85], [-0.3, 6.05, 38.1], [-9.98, 0.35, 36.19], [-0.3, 6.05, 35.45], [-9.98, 0.35, 34.7], [-8.05, 2.25, 32.8], [-9.97, 0.38, 31.86], [-0.29, 5.99, 31.33], [-9.8, 0.41, 29.25], [-0.42, 6.03, 28.75], [-0.36, 0.21, 26.98], [-4.18, 6.04, 46.36], [-6.12, 4.13, 45.6], [-8.05, 2.24, 44.86], [-6.11, 4.15, 42.98], [-8.05, 2.24, 42.24], [-6.11, 4.15, 41.5], [-4.17, 6.05, 39.59], [-6.11, 4.15, 38.85], [-8.04, 2.25, 38.1], [-6.11, 4.15, 36.19], [-8.05, 2.25, 35.45], [-6.11, 4.15, 34.7], [-4.17, 6.05, 32.8], [-6.12, 4.14, 32.06], [-7.96, 2.24, 31.31], [-6.17, 4.06, 29.4], [-8.17, 2.37, 28.43], [-6.09, 4.15, 27.97], [-0.31, 6.04, 46.36], [-2.25, 4.13, 45.6], [-4.18, 2.24, 44.86], [-2.24, 4.15, 42.98], [-4.18, 2.24, 42.24], [-2.24, 4.15, 41.5], [-0.3, 6.05, 39.59], [-2.24, 4.15, 38.85], [-4.17, 2.25, 38.1], [-2.24, 4.15, 36.19], [-4.17, 2.25, 35.45], [-2.24, 4.15, 34.7], [-0.3, 6.05, 32.8], [-2.24, 4.13, 32.07], [-4.28, 2.23, 31.32], [-2.27, 4.07, 29.47], [-4.03, 2.13, 28.67], [-2.3, 4.08, 27.99], [-8.05, 6.04, 46.36], [-9.99, 4.13, 45.6], [-0.31, 2.24, 44.86], [-9.98, 4.15, 42.98], [-0.31, 2.24, 42.24], [-9.98, 4.15, 41.5], [-8.05, 6.05, 39.59], [-9.98, 4.15, 38.85], [-0.3, 2.25, 38.1], [-9.98, 4.15, 36.19], [-0.3, 2.25, 35.45], [-9.98, 4.15, 34.7], [-8.05, 6.05, 32.8], [-9.97, 4.15, 32.08], [-0.28, 2.32, 31.33], [-9.99, 4.15, 29.48], [-0.29, 2.16, 28.65], [-10.07, 4.2, 28.01]], "largest_force_eV_per_A": 0.199}, "notes_on_the_results": {"warnings": ["The slab of Si₃N₄ carries a field, by which its levels are put 0.65 eV higher at the interface than in its middle. The values are less sure for that.", "Alone, the slab of Si₃N₄ has states deep in its gap, as a face that isn't fully reconstructed does. Its bare levels, the dipole and the work may therefore be far from a real surface's, and so may the line-up where the crystals hardly bond.", "The joined cell has next to no gap in r²SCAN, so the offsets depend on how the states there are filled.", "The joined cell has rearranged, moving an atom of O in BaO₂ by 2.2 Å, and another search could end elsewhere.", "The crystals have begun to react or mix, and the values include that. These atoms have lost at least half of their shortest bonds to their own crystal, and are bonded to the other: 2 O of BaO₂ (from O to Si)."]}, "run_times": ["structure search with the learned potential PET-MAD and D3 (276 atoms): 1,015 s on 16 vCPUs (AMD EPYC).", "r²SCAN+rVV10 potentials and edges of a bulk crystal in our DFT code, 2 runs (3 to 14 atoms): 4 to 7 s each on 16 vCPUs (AMD EPYC, Intel Xeon).", "HSE06 band edges of a bulk crystal in our DFT code, 2 runs (3 to 14 atoms): 8 to 12 s each on 16 vCPUs (AMD EPYC).", "r²SCAN+rVV10 relaxation of a slab in our DFT code, 3 runs (108 to 276 atoms): 62 to 1,050 s each on 16 vCPUs (AMD EPYC).", "r²SCAN+rVV10 single point of a slab in our DFT code, 3 runs (108 to 276 atoms): 75 to 442 s each on 16 vCPUs (AMD EPYC)."]}